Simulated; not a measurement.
{"material": "Fd-3m ScNi₂(100) on P-42₁m BaS₃(001)", "family": "metals on semiconductors and insulators", "design": {"substrate": "BaS3", "film": "ScNi2", "fit": 1}, "method": "One abrupt interface between two stoichiometric slabs in vacuum, at 0 K, with the film strained to the substrate. Each crystal was relaxed beforehand in r²SCAN+rVV10 in VASP. The learned potential PET-MAD ranked its faces and endings, and with D3 chose the arrangement, and but for a ferromagnet set the film's thinning and inner displacements and each slab's far face, which DFT holds as they are. r²SCAN+rVV10 in our DFT code (PAW, 480 eV, dipole correction) relaxed up to 6 Å on each side of the interface, and the same atoms of each slab alone, for up to three pairs of endings. The values are those of the pair with the highest work of separation less what its two cuts cost in the potential. Band edges are those of the unstrained bulk crystals in HSE06, plus any spin–orbit shift from r²SCAN in VASP, lined up by the atoms' potentials in each slab's middle, and followed to the interface along any field there.", "check_against_measurements": {"summary": "The barriers were compared with published measurements on 249 pairs, whatever face was measured and with a pair's two barriers related by its measured gap, and were 0.45 eV off for electrons and 0.53 for holes (root mean square), with the largest misses on wide gaps. Their differences between two substrates under one metal beat predicting none, though for electrons only narrowly without the gaps of over 5 eV, but those between two metals on one substrate didn't: they were 0.44 eV off against 0.38, though 70% of those measured at 0.2 eV or more had the right sign. The works were compared with those of 62 pairs, mostly from liquid drops on ceramics or glass and then raised by 28% (the median by which the solid metals' calculated surface energies exceed their liquids' measured surface tensions), and were 0.76 J/m² too high on average, most of all on nitrides, SiC and diamond, and their differences were worse than predicting none (1.04 against 0.54 J/m²). The dipole is unchecked. Where two metals' barriers were calculated to differ by 0.65 eV or more, the measured difference was typically a third of that, so a ranking of metals is the calculation's, and may not hold in real contacts. The 25 electron barriers that were calculated at 0.6 eV or less, with 1.5 eV or more for holes, were 0.5 eV too low on average. About a fifth of the library was added after this comparison: most of its magnets, ordered alloys and semimetals, every crystal of over 24 atoms, and those with Pr, Nd or a noble gas. Eleven electron barriers with those metals, seven of them Cr's, were then 0.77 eV off, or 0.43 without Cr on BN, which was 2.2 eV too low. Three more were stopped unfinished.", "properties": {"electron barrier": {"bar": "missed, with an error in a change of substrate of 0.63 eV, against a bar of 0.40 and 1.31 for predicting no change", "least_change_taken_as_resolved": "0.65 eV"}, "hole barrier": {"bar": "missed, with an error in a change of substrate of 0.80 eV, against a bar of 0.40 and 1.71 for predicting no change", "least_change_taken_as_resolved": "0.8 eV"}}, "failed": {"a barrier's change between two metals on one substrate": "an error of 0.44 eV, against a bar of 0.40 and 0.38 for predicting no change", "work of separation": "an error in a change of 1.04 J/m², against a bar of 0.45 and 0.54 for predicting no change"}}, "warnings": ["Nothing tests whether the two crystals would react, or whether this interface could be grown. Other faces, endings or oxygen contents can give very different values."], "caution": "Some of these results are doubtful; see the notes after them.", "substrate": {"formula": "BaS3", "space_group": "P-42_1m", "lattice_lengths_A": [6.869, 6.869, 4.164], "face": "(001)", "cells_in_the_ending": 1, "outer_planes_before_relaxing": "S₂, S at 1.1 Å, Ba₂ at 2.0 Å, S at 2.9 Å", "hse06_gap_eV": 2.45, "spin_orbit_coupling_included": true, "bare_ionisation_energy_eV": 6.47, "bare_electron_affinity_eV": 4.02}, "film": {"formula": "ScNi2", "space_group": "Fd-3m", "lattice_lengths_A": [6.838, 6.838, 6.838], "face": "(100)", "cells_in_the_ending": 1, "outer_planes_before_relaxing": "Sc, Ni₂ at 0.9 Å, Sc at 1.7 Å, Ni₂ at 2.6 Å", "bare_work_function_eV": 3.37}, "fit": "2 cells of ScNi₂(100) on 1 of BaS₃(001), with [010] along [100], in 47.2 Å² and 82 atoms; the film is strained by +0.5% and +0.5% in the plane and −0.4% along its normal", "values": {"electron_barrier_eV": 0.36, "hole_barrier_eV": 2.09, "work_of_separation_J_per_m2": 3.49, "shortest_distance_across_A": 2.32, "interface_dipole_eV": -1.01}, "standard_errors": {}, "definitions": {"electron_barrier_eV": "The substrate's conduction edge less the Fermi level.", "hole_barrier_eV": "The Fermi level less the substrate's valence edge.", "work_of_separation_J_per_m2": "The energy to part the interface into two relaxed slabs, with the film still strained.", "shortest_distance_across_A": "The shortest distance between an atom of the substrate and one of the film.", "interface_dipole_eV": "How far joining raises the film's levels against the substrate's, from where a common vacuum level puts them."}, "search": ["the learned potential PET-MAD, with D3's dispersion, relaxed 48 placings of 3 pairs of endings, and has a work of separation of 3.79 J/m² for this one", "BaS₃ ends, before relaxing and in one cell of its face, in S₂, S at 1.1 Å, Ba₂ at 2.0 Å, S at 2.9 Å", "ScNi₂ ends, before relaxing and in one cell of its face, in Sc, Ni₂ at 0.9 Å, Sc at 1.7 Å, Ni₂ at 2.6 Å"], "other_endings": ["in the same DFT with ScNi₂ ending in Ni₂, Sc at 0.9 Å, Ni₂ at 1.7 Å, Sc at 2.6 Å, which ranks 0.42 J/m² behind: electron barrier 0.45 eV, hole barrier 2.00 eV, dipole −0.15 eV and work of separation 3.07 J/m²", "in the same DFT with ScNi₂ ending in Ni, Sc at 0.9 Å, Ni₂ at 1.7 Å, Sc at 2.6 Å, which ranks 0.42 J/m² behind: electron barrier 0.49 eV, hole barrier 1.96 eV, dipole −0.61 eV and work of separation 3.29 J/m²"], "bonding": "shortest distance across 2.32 Å (Ni–S, the film's atom first); contacts within 1.17 times their covalent radii and 0.7 Å of both atoms' shortest: Ni–S 12.7 per nm² at 2.32–2.41 Å, Sc–S 17.0 per nm² at 2.43–2.72 Å", "structure": {"cell_A": [[6.869, 0.0, 0.0], [0.0, 6.869, 0.0], [0.0, 0.0, 46.08]], "symbols": "S S S Ba Ba S S S S S S Ba Ba S S S S S S Ba Ba S S S S S S Ba Ba S S S S S S Ba Ba S S S Ni Ni Sc Ni Ni Sc Ni Ni Sc Ni Ni Sc Ni Ni Sc Ni Ni Sc Ni Ni Sc Ni Ni Sc Ni Ni Sc Ni Ni Sc Ni Ni Sc Ni Ni Sc Ni Ni Sc Ni Ni Sc", "substrate_atoms": 40, "positions_from_the_learned_potential_A": [[1.2, 4.65, 7.0], [5.65, 2.23, 6.99], [6.86, 3.44, 8.16], [6.86, 0.01, 8.85], [3.43, 3.44, 8.85], [3.44, 0.0, 9.72], [2.2, 1.24, 10.82], [4.67, 5.63, 10.82], [1.24, 4.68, 11.08], [5.62, 2.19, 11.09], [6.87, 3.43, 12.2], [0.0, 0.0, 13.06], [3.43, 3.43, 13.06], [3.43, 0.0, 13.93], [2.2, 1.23, 15.05], [4.67, 5.64, 15.05], [1.23, 4.67, 15.24], [5.64, 2.2, 15.24], [0.0, 3.43, 16.36], [0.0, 0.0, 17.23], [3.43, 3.43, 17.23], [3.43, 0.0, 18.09], [2.2, 1.23, 19.21], [4.67, 5.64, 19.21], [1.23, 4.67, 19.4], [5.64, 2.2, 19.4], [0.0, 3.43, 20.53], [0.0, 0.0, 21.39], [3.43, 3.43, 21.39], [3.44, 6.86, 22.33], [2.21, 1.22, 23.48], [4.66, 5.64, 23.5], [1.24, 4.67, 23.59], [5.63, 2.18, 23.61], [6.87, 3.44, 24.7], [0.04, 6.81, 25.48], [3.48, 3.39, 25.48], [1.54, 1.88, 27.27], [5.27, 1.4, 27.74], [2.02, 5.03, 27.73], [5.49, 3.02, 39.09], [3.84, 1.37, 39.09], [2.95, 3.91, 38.54], [0.37, 3.05, 37.53], [2.09, 1.34, 37.53], [4.66, 2.2, 36.76], [2.1, 3.06, 35.89], [3.8, 4.76, 35.89], [2.95, 0.48, 35.06], [3.81, 3.05, 34.2], [2.09, 4.77, 34.2], [1.23, 2.19, 33.37], [5.52, 3.06, 32.51], [3.8, 1.33, 32.5], [2.93, 3.92, 31.68], [0.4, 3.02, 30.83], [2.11, 1.31, 30.78], [4.68, 2.27, 30.08], [2.14, 3.09, 29.12], [3.87, 4.72, 29.08], [3.05, 0.37, 28.39], [2.05, 6.45, 39.09], [0.41, 4.8, 39.09], [6.38, 0.48, 38.54], [3.81, 6.49, 37.53], [5.52, 4.77, 37.53], [1.23, 5.63, 36.76], [5.53, 6.49, 35.89], [0.37, 1.33, 35.89], [6.38, 3.91, 35.06], [0.37, 6.49, 34.2], [5.52, 1.33, 34.2], [4.67, 5.62, 33.36], [2.09, 6.49, 32.5], [0.36, 4.77, 32.51], [6.37, 0.49, 31.67], [3.84, 6.45, 30.83], [5.56, 4.73, 30.72], [1.15, 5.61, 30.08], [5.57, 6.42, 29.08], [0.33, 1.28, 29.12], [6.58, 3.71, 28.14]], "relaxed_positions_A": [[1.2, 4.65, 7.0], [5.65, 2.23, 6.99], [6.86, 3.44, 8.16], [6.86, 0.01, 8.85], [3.43, 3.44, 8.85], [3.44, 0.0, 9.72], [2.2, 1.24, 10.82], [4.67, 5.63, 10.82], [1.24, 4.68, 11.08], [5.62, 2.19, 11.09], [6.87, 3.43, 12.2], [0.0, 0.0, 13.06], [3.43, 3.43, 13.06], [3.43, 0.0, 13.93], [2.2, 1.23, 15.05], [4.67, 5.64, 15.05], [1.23, 4.67, 15.24], [5.64, 2.2, 15.24], [0.0, 3.43, 16.36], [0.0, 0.0, 17.23], [3.43, 3.43, 17.23], [3.43, 0.0, 18.09], [2.2, 1.23, 19.21], [4.67, 5.64, 19.21], [1.23, 4.67, 19.4], [5.64, 2.2, 19.4], [0.0, 3.43, 20.53], [0.0, 0.0, 21.39], [3.43, 3.43, 21.39], [3.43, 6.87, 22.26], [2.21, 1.22, 23.41], [4.66, 5.64, 23.4], [1.25, 4.69, 23.56], [5.61, 2.18, 23.56], [6.86, 3.44, 24.66], [0.02, 6.79, 25.55], [3.5, 3.41, 25.55], [1.56, 1.87, 27.23], [5.24, 1.44, 27.7], [1.98, 5.05, 27.7], [5.49, 3.01, 39.09], [3.85, 1.36, 39.09], [2.95, 3.91, 38.53], [0.38, 3.05, 37.53], [2.09, 1.33, 37.53], [4.67, 2.19, 36.76], [2.1, 3.05, 35.89], [3.81, 4.76, 35.89], [2.95, 0.47, 35.06], [3.81, 3.05, 34.2], [2.09, 4.76, 34.19], [1.23, 2.19, 33.38], [5.52, 3.07, 32.51], [3.8, 1.33, 32.5], [2.93, 3.91, 31.65], [0.41, 3.01, 30.83], [2.12, 1.31, 30.77], [4.72, 2.27, 30.07], [2.12, 3.1, 29.11], [3.86, 4.72, 29.05], [3.06, 0.36, 28.41], [2.06, 6.45, 39.09], [0.42, 4.8, 39.09], [6.39, 0.47, 38.53], [3.81, 6.48, 37.53], [5.53, 4.77, 37.53], [1.24, 5.62, 36.76], [5.54, 6.49, 35.89], [0.37, 1.32, 35.89], [6.39, 3.91, 35.06], [0.38, 6.48, 34.2], [5.53, 1.33, 34.19], [4.67, 5.62, 33.35], [2.09, 6.49, 32.5], [0.35, 4.77, 32.51], [6.38, 0.49, 31.65], [3.85, 6.45, 30.82], [5.55, 4.74, 30.7], [1.15, 5.57, 30.07], [5.57, 6.43, 29.05], [0.32, 1.3, 29.11], [6.6, 3.69, 28.08]], "largest_force_eV_per_A": 0.02}, "notes_on_the_results": {"known_limit": "An outer plane is only partly filled on BaS₃(001) (which keeps S₂ of a plane of S₄). Such a face's bare levels may be far from a real surface's, and so may the line-up where the crystals hardly bond. The crystals have begun to react or mix, which the values include, where atoms have lost at least half of their shortest bonds to their own crystal and are bonded to the other: 3 S of BaS₃ (from S to Ni). Against measurements of liquid metals on crystals with a gap, this method's works of separation did worse than predicting no change. They are those of ideal, clean faces, and can be many times the measured ones, above all on diamond, SiC and nitrides. Where a line on other endings gives only their values, their warnings weren't printed. Such an ending may have a field, charge in its bands, next to no gap or rearranged atoms, as about half of those in a test of junctions did.", "warnings": ["The interface has rearranged, moving an atom of S in BaS₃ by 3.8 Å. The work includes that, and another search could end elsewhere."]}, "run_times": ["structure search with the learned potential PET-MAD and D3 (82 atoms): 213 s on 16 vCPUs (AMD EPYC).", "r²SCAN+rVV10 potentials and edges of a bulk crystal in our DFT code (8 atoms): 10 s on 16 vCPUs (Intel Xeon).", "HSE06 band edges of a bulk crystal in our DFT code (8 atoms): 15 s on 16 vCPUs (Intel Xeon).", "r²SCAN+rVV10 relaxation of a slab in our DFT code, 7 runs (40 to 82 atoms): 24 to 345 s each on 16 vCPUs (AMD EPYC, Intel Xeon).", "r²SCAN+rVV10 single point of a slab in our DFT code, 7 runs (40 to 82 atoms): 35 to 350 s each on 16 vCPUs (AMD EPYC, Intel Xeon)."]}